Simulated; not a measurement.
{"property": "nucleation of a metal on a surface: a small cluster, flat against heaped", "metal": "Au", "atoms": 6, "substrate": "bare TiC(100)", "series": ["Au clusters on bare TiC(100), by the number of atoms", "Clusters of 6 atoms on bare TiC(100), by the metal", "Clusters of 6 Au atoms, by the substrate"], "slab": "The slab was cut from the bulk crystal, with 4 atomic layers. The lowest 2 are held at the bulk's places. Its cell has 104 atoms. ", "method": "Plane-wave PAW DFT, with a dipole correction, a 3×3 k-mesh and 0.15 eV of Gaussian smearing, from which the energies are extrapolated to none. r²SCAN+rVV10 (cutoff 450 eV) chose the structures. RPBE (420 eV) and PBEsol (420 eV) relaxed those again wherever they give a value, with no wider search. All are on r²SCAN+rVV10's lattice. In the DFT code each final energy had a search for lower electronic states with collinear spins, which doesn't try every magnetic order. There is no spin–orbit, zero-point or thermal term, and no vibrations were calculated. The free atom is in each method's lowest state, which needn't be the real atom's.", "search": "The learned potentials PET-MAD-S v1.6.0 and PET-OMat-S v1.0.0 (with D3) and a third one relaxed 490 random, grown and altered starts, and any that split or came within 4.3 Å of its periodic image was dropped. r²SCAN+rVV10 at 450 eV on a 2×2 k-mesh shifted off Γ began to relax 21 of their low structures, and went on with 8, of which 4 had the full settings. A potential also chose some of the relaxations' steps, but every structure here ends on DFT's own forces (at most 0.06 eV/Å, or 0.08 in the other relaxed methods).", "definitions": "A cluster is heaped if an atom sits on top of others, or stands over 1.2 Å above one and clearly further from the slab, so an upright one counts. Any other is called flat, and can be tilted, puckered or even three-dimensional. Either may be a saddle. One under which a bond of the slab has parted counts apart, as reacted. Reactions, alloying and defects weren't searched for. But for their difference, the energies are of the lower of flat and heaped, and a positive binding is a gain.", "known_errors": "This method missed our own marks against measurements. In r²SCAN+rVV10, dimers' binding on metals had a median error of 47% (0.09 eV; always guessing the measured median gives 34%), too strong in 6 of 14, with the right sign in 10 of 11 changes over 0.1 eV. Lone atoms' binding, nearly all on metals, had a median error of 26% (0.53 eV; always guessing the measured median gives 15%), too strong in 21 of 26, with the right sign in 48 of 62 changes over 0.1 eV. Whether the flat cluster of six is the lower gave the observed wetting in 50 of 59 pairs, and wrongly said 'wets' in 9 and 'does not wet' in 0, while guessing that metals alone are wetted gets 50. No nitride, silica or passivated face was among these. A search of twice the effort from another seed, on 25 random pairs of this sort, ended over 0.1 eV lower for 8 of 129 structures and as much higher for 1 (by at most 1.2 eV, or 11% of that one's binding against free atoms). It found 6 forms that the first hadn't, and missed 3. With a denser mesh (and a metal one layer thicker) or a wider sheet, the binding per atom of 12 clusters of four against free atoms moved by at most 0.09 eV (2%). Heaped less flat moved by at most 0.11 eV (10% of its mean size), but for one case whose new search missed the lowest heap, by 2.0 eV.", "energies_eV": {"heaped less flat, for the whole cluster (positive if flat is lower)": {"r²SCAN+rVV10": -0.67, "RPBE": -0.78, "PBEsol": -0.64}, "binding per atom, against lone adatoms": {"r²SCAN+rVV10": 0.78, "RPBE": 0.64, "PBEsol": 0.78}, "binding of the last atom, against a lone adatom": {"r²SCAN+rVV10": 1.04, "RPBE": 0.45, "PBEsol": 1.03}, "energy per atom over the bulk metal": {"r²SCAN+rVV10": 0.6, "RPBE": 0.29, "PBEsol": 0.51}, "binding per atom, against free atoms": {"r²SCAN+rVV10": 3.22, "RPBE": 2.17, "PBEsol": 3.22}, "binding against two clusters, of 4 and 2 atoms": {"r²SCAN+rVV10": 1.43, "RPBE": 0.77, "PBEsol": 1.33}, "binding against two clusters, of 3 and 3 atoms": {"r²SCAN+rVV10": 0.81, "RPBE": 0.12, "PBEsol": 0.81}}, "agreement_on_the_sign": {"heaped less flat, for the whole cluster (positive if flat is lower)": "all 3 methods agree", "binding per atom, against lone adatoms": "all 3 methods agree"}, "structures_in_r²SCAN+rVV10": {"surface_cell_ang": [[11.02, 0.0], [0.0, 11.02]], "flat": {"shape": "three-dimensional", "raised_atoms": 0, "distances_between_neighbours_ang": [2.66, 2.66, 2.72, 2.75, 2.75, 2.79, 2.79, 2.82, 2.83], "each_atom's_nearest_in_the_slab_ang": ["C 2.15", "Ti 3.15, C 3.23, C 3.34, Ti 3.41", "Ti 3.15, C 3.23, C 3.34, Ti 3.42", "C 2.18", "C 2.31", "C 2.18"], "heights_over_the_clean_slab's_highest_atom_but_H_ang": [2.06, 2.81, 2.81, 2.07, 2.13, 2.06], "largest_move_of_a_slab_atom_but_H_ang": 0.11, "bader_charge_e": -0.93, "atoms'_Hirshfeld_moments_muB": [0.0, 0.0, 0.0, 0.0, 0.0, 0.0], "moment_of_the_cell_muB": 0.0, "work_function_eV": 5.07, "binding_within_the_cluster_lifted_off_and_frozen_eV": 12.13, "binding_of_that_frozen_cluster_to_the_slab_eV": 6.52, "distance_to_its_periodic_image_ang": 5.8, "atoms_from_its_middle_ang": ["Au -1.35 0.90 -0.26", "Au 1.34 0.74 0.48", "Au -0.17 -1.52 0.49", "Au -2.72 -1.57 -0.26", "Au 2.50 -1.66 -0.19", "Au 0.40 3.12 -0.26"], "nearest_slab_atoms_ang": ["C -1.75 1.17 -2.35", "C -0.03 3.73 -2.31", "C -3.46 -1.41 -2.30", "C 3.38 -2.26 -2.24", "Ti 0.44 1.54 -2.42", "Ti -1.25 -1.00 -2.42", "Ti 1.22 -2.69 -2.40", "Ti 2.95 -0.09 -2.40", "Ti 2.13 4.13 -2.42", "Ti -3.00 -3.55 -2.42", "C 0.80 -0.54 -2.43", "C 2.55 2.00 -2.37", "C -0.86 -3.12 -2.37", "Ti -2.17 3.28 -2.42", "Ti -3.87 0.74 -2.42"]}, "heaped": {"shape": "three-dimensional", "raised_atoms": 2, "distances_between_neighbours_ang": [2.63, 2.63, 2.73, 2.73, 2.78, 2.82, 2.82, 2.87, 2.9, 2.9], "each_atom's_nearest_in_the_slab_ang": ["C 2.09", "C 2.07", "C 2.07", "C 2.09", "Ti 4.11", "Ti 4.11"], "heights_over_the_clean_slab's_highest_atom_but_H_ang": [2.04, 2.05, 2.05, 2.04, 3.98, 3.98], "largest_move_of_a_slab_atom_but_H_ang": 0.06, "bader_charge_e": -0.64, "atoms'_Hirshfeld_moments_muB": [0.0, 0.0, 0.0, 0.0, 0.0, 0.0], "moment_of_the_cell_muB": 0.0, "work_function_eV": 4.28, "binding_within_the_cluster_lifted_off_and_frozen_eV": 10.25, "binding_of_that_frozen_cluster_to_the_slab_eV": 9.06, "distance_to_its_periodic_image_ang": 5.1, "atoms_from_its_middle_ang": ["Au -3.02 0.48 -0.65", "Au 0.70 1.25 -0.64", "Au -0.70 -1.25 -0.64", "Au 3.02 -0.48 -0.65", "Au 1.25 -0.60 1.29", "Au -1.25 0.60 1.29"], "nearest_slab_atoms_ang": ["C -0.85 -1.31 -2.71", "C 0.85 1.31 -2.71", "C 3.42 -0.44 -2.70", "C -3.42 0.44 -2.70", "Ti 1.28 -0.91 -2.81", "Ti -1.28 0.91 -2.81", "Ti 0.42 3.43 -2.79", "Ti -0.42 -3.43 -2.79", "Ti 2.99 1.75 -2.79", "Ti -2.99 -1.75 -2.79", "Ti -3.83 2.58 -2.80", "Ti 3.83 -2.58 -2.80", "Ti -5.51 0.00 -2.78"]}}, "lone_adatom": {"binding_against_the_free_atom_eV": {"r²SCAN+rVV10": 2.44, "RPBE": 1.53, "PBEsol": 2.44}, "in_r²SCAN+rVV10": {"each_atom's_nearest_in_the_slab_ang": ["C 2.02"], "heights_over_the_clean_slab's_highest_atom_but_H_ang": [2.02], "largest_move_of_a_slab_atom_but_H_ang": 0.05, "bader_charge_e": -0.14, "atoms'_Hirshfeld_moments_muB": [0.0], "moment_of_the_cell_muB": 0.0, "work_function_eV": 4.15}}, "free_atom's_unpaired_electrons": {"r²SCAN+rVV10": 1.0, "RPBE": 1.0, "PBEsol": 1.0}, "bulk_metal_cohesive_energy_eV": {"r²SCAN+rVV10": 3.82, "RPBE": 2.46, "PBEsol": 3.73}, "clean_slab_in_r²SCAN+rVV10": {"work_function_eV": 4.5}, "other_runs": "Those of the lone adatom, the clean slab and the other references are in this pair's record of two atoms, and each smaller cluster's in its own.", "run_times": ["relaxations with a learned potential, and not DFT, 5 runs (110 atoms): 1 to 13 s each on one shared H100.", "search for a cluster's structures on the learned potential PET-MAD-S v1.6.0 (110 atoms): 380 s on 8 vCPUs (Intel Xeon).", "search for a cluster's structures on the learned potential PET-OMat-S v1.0.0 (110 atoms): 292 s on 8 vCPUs (Intel Xeon).", "r²SCAN+rVV10 points of a first look at a cluster, in the DFT code, 6 runs (110 atoms): 81 to 185 s each on 8 vCPUs (AMD EPYC, AMD EPYC 9755, Intel Xeon).", "r²SCAN+rVV10 points of a first look at a cluster (first steps chosen on PET-MAD-S v1.6.0, corrected to them), in the DFT code, 8 runs (110 atoms): 74 to 221 s each on 8 vCPUs (AMD EPYC, AMD EPYC 9755, Intel Xeon).", "r²SCAN+rVV10 points of a first look at a cluster (first steps chosen on PET-OMat-S v1.0.0, corrected to them), in the DFT code, 7 runs (110 atoms): 73 to 119 s each on 8 vCPUs (AMD EPYC, AMD EPYC 9755).", "r²SCAN+rVV10 points that relax a cluster (first steps chosen on PET-OMat-S v1.0.0, corrected to them), in the DFT code (110 atoms): 402 s on 8 vCPUs (AMD EPYC 9755).", "r²SCAN+rVV10 points that relax a cluster, with the search for lower states (first steps chosen on PET-OMat-S v1.0.0, corrected to them), in the DFT code, 2 runs (110 atoms): 299 to 953 s each on 32 vCPUs (AMD EPYC, Intel Xeon).", "r²SCAN+rVV10 points that relax a cluster, with the search for lower states, in the DFT code, 2 runs (110 atoms): 1,086 to 1,240 s each on 32 vCPUs (Intel Xeon).", "RPBE points that relax a cluster, with the search for lower states (first steps chosen on PET-OMat-S v1.0.0, corrected to them), in the DFT code (110 atoms): 289 s on 32 vCPUs (AMD EPYC 9755).", "PBEsol points that relax a cluster, with the search for lower states (first steps chosen on PET-OMat-S v1.0.0, corrected to them), in the DFT code (110 atoms): 370 s on 32 vCPUs (Intel Xeon).", "r²SCAN+rVV10 single points of a cluster lifted off its slab, with the search for lower states, in the DFT code, 2 runs (6 atoms): 63 to 151 s each on 8 vCPUs (AMD EPYC 9755).", "RPBE points that relax a cluster, with the search for lower states, in the DFT code (110 atoms): 186 s on 32 vCPUs (AMD EPYC).", "PBEsol points that relax a cluster, with the search for lower states, in the DFT code (110 atoms): 273 s on 32 vCPUs (AMD EPYC 9755)."]}